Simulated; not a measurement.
{"property": "segregation of a dopant, solute or vacancy to a planar fault", "host": "HfN", "host_structure": "rock-salt", "fault": "coherent twin boundary through the cations on (1 1 1)", "guest": "a vacancy of Hf", "series": ["Guests on sites of Hf at the coherent twin boundary through the cations on (1 1 1) in rock-salt HfN"], "definition": "A segregation energy is that of the cell with the guest at a site, less that with it at the reference, 7.9 Å from the fault's middle. A negative one means that the fault binds the guest. The crystal is mirrored across the boundary.", "method": "r²SCAN, with plane waves and PAW, in a fixed periodic cell of 252 sites, in which the faults lie 18 Å apart and the guest 9.6 Å from its images. The learned potential PET-MAD, which knows no charge, relaxed 12 starts, with the guest or its neighbours pushed off each site. r²SCAN relaxed every atom, from each ideal site, keeping each start's symmetry. The plane waves faded out smoothly about a cutoff of 510 eV, with Gaussian smearing of 0.2 eV, and energies are taken to zero width. It was relaxed on 3×3×1 k-points, and its energy is on 8×8×2. The DFT code's search for lower electronic states ran on each final structure, on the coarser mesh, and included magnetic ones. PBEsol and RPBE repeated the main sites as single points on r²SCAN's structures, at 480 and 480 eV. The structures were scaled by 0.995 for PBEsol and 1.011 for RPBE, which brings the pure host to that functional's own volume. There is no spin–orbit coupling, and no vibration or temperature. Neighbours are listed out to 2.76 Å, or to 1.22 times the nearest one's distance if that is more.", "known_errors": "These segregation energies haven't been checked against measurements. Wider or longer cells, or denser k-meshes, moved the energies of ten substitutional solutes in nonmagnetic elemental metals by 0.005 eV (5%) on average, and at most by 0.02. Larger cells weren't tried in compounds. A search with three times the starts and no symmetry changed one of 13 cases drawn at random, none of them an interstitial, by over 0.01 eV. That was Ni in TiN, by 0.06, which can leave its site in several directions. A metal's expansion is an estimate, corrected by the finer mesh's stress and a guessed stiffness, and can differ by 0.05 Å from its relaxed structure's.", "doubts": ["Some of these results are doubtful; see the notes after them."], "segregation_energy_on_the_site_nearest_the_fault's_middle_eV": {"r2SCAN": 1.371, "PBEsol": 0.956, "RPBE": 1.066}, "agreement": "The methods agree on the sign. They span 0.415, or 37% of their mean size.", "lowest_site_near_the_fault": {"height_ang": -2.65, "segregation_energy_eV": {"r2SCAN": 0.342, "PBEsol": 0.216, "RPBE": 0.258}}, "sites": [{"height_ang": 0.0, "segregation_energy_eV": {"r2SCAN": 1.371, "PBEsol": 0.956, "RPBE": 1.066}, "r2SCAN": {"without_the_guest": {"neighbours_ang": "6 N at 2.313", "bader_charge_e": 1.76}, "neighbours_ang": "6 N at 2.402", "segregation_on_the_coarser_mesh_eV": 1.334}}, {"height_ang": -2.65, "segregation_energy_eV": {"r2SCAN": 0.342, "PBEsol": 0.216, "RPBE": 0.258}, "r2SCAN": {"without_the_guest": {"neighbours_ang": "3 N at 2.235, 3 N at 2.255", "bader_charge_e": 2.11}, "neighbours_ang": "3 N at 2.310, 3 N at 2.363", "segregation_on_the_coarser_mesh_eV": 0.412}}, {"height_ang": -5.28, "segregation_energy_eV": {"r2SCAN": -0.06}, "r2SCAN": {"without_the_guest": {"neighbours_ang": "3 N at 2.259, 3 N at 2.279", "bader_charge_e": 2.0}, "neighbours_ang": "3 N at 2.331, 3 N at 2.362", "segregation_on_the_coarser_mesh_eV": -0.108}}, {"height_ang": -7.87, "role": "the reference", "stands_at_eV": 0.0, "r2SCAN": {"without_the_guest": {"neighbours_ang": "3 N at 2.257, 3 N at 2.265", "bader_charge_e": 2.03}, "neighbours_ang": "3 N at 2.336, 3 N at 2.349"}}], "relaxation_volume_at_the_reference_from_the_cell's_pressure_r2SCAN_ang3": -2.7, "clean_fault_r2SCAN": {"energy_mJ_per_m2": -98.4, "expansion_along_the_normal_ang": 0.09, "volume_for_each_site_ang3": 11.64}, "perfect_crystal_r2SCAN": {"space_group": "Fm-3m (225)", "unstrained_cell_to_which_the_indices_refer": {"a_ang": 4.526, "b_ang": 4.526, "c_ang": 4.526, "alpha": 90.0, "beta": 90.0, "gamma": 90.0}, "bulk_modulus_at_fixed_shape_and_sites_GPa": 282}, "structures_r2SCAN": {"about": "The atoms are those nearest the guest, in Å from it, with z along the fault's normal.", "cell_ang": [[9.6, 0.0, 0.0], [-4.8, 8.314, 0.0], [0.0, 0.0, 36.737]], "at_a_height_of_0.0_ang": ["N -1.673 -0.966 -1.428", "N -1.673 -0.966 1.428", "N 0.000 1.932 -1.428", "N 0.000 1.932 1.428", "N 1.673 -0.966 -1.428", "N 1.673 -0.966 1.428", "Hf 1.563 0.902 -2.564", "Hf 1.563 0.902 2.564", "Hf 0.000 -1.804 -2.564", "Hf 0.000 -1.804 2.564", "Hf -1.563 0.902 -2.564", "Hf -1.563 0.902 2.564", "Hf 1.556 2.783 0.000", "Hf -1.632 -2.739 0.000", "Hf 3.188 -0.044 0.000", "Hf 1.632 -2.739 0.000", "Hf -3.188 -0.044 0.000", "Hf -1.556 2.783 0.000", "N 3.181 1.836 -1.372", "N 3.181 1.836 1.372", "N 0.000 -3.673 -1.372", "N 0.000 -3.673 1.372", "N -3.181 1.836 -1.372", "N -3.181 1.836 1.372", "N 0.000 0.000 -3.924", "N 0.000 0.000 3.924"], "at_the_reference": ["N 1.655 0.955 1.343", "N 0.000 -1.911 1.343", "N -1.655 0.955 1.343", "N -1.661 -0.959 -1.356", "N 0.000 1.918 -1.356", "N 1.661 -0.959 -1.356", "Hf -1.558 -0.900 2.521", "Hf 0.000 1.799 2.521", "Hf 1.558 -0.900 2.521", "Hf 1.564 0.903 -2.549", "Hf 0.000 -1.806 -2.549", "Hf -1.564 0.903 -2.549", "Hf 1.561 2.707 0.002", "Hf -1.564 -2.705 0.002", "Hf 3.124 -0.002 0.002", "Hf 1.564 -2.705 0.002", "Hf -3.124 -0.002 0.002", "Hf -1.561 2.707 0.002", "N 0.000 0.000 -3.908", "N 0.000 0.000 3.917", "N 3.212 -1.855 1.294", "N 0.000 3.709 1.294", "N -3.212 -1.855 1.294", "N 3.210 1.853 -1.305", "N 0.000 -3.707 -1.305", "N -3.210 1.853 -1.305"]}, "notes_on_the_results": {"doubts": ["The two farthest sites differ by 0.060 eV, or 4% of the largest energy near the fault, so the reference is that uncertain."]}, "run_times": ["r²SCAN relaxation of the perfect crystal, in the DFT code (2 atoms): 21 s on 8 vCPUs (AMD EPYC).", "a search of a boundary's structures on the learned potential PET-MAD (28 atoms): 53 s on 16 vCPUs (AMD EPYC).", "r²SCAN relaxation of a fault, with single points of it and of the perfect crystal, in the DFT code (28 atoms): 845 s on 16 vCPUs (AMD EPYC).", "a search of a guest's sites and forms on the learned potential PET-MAD (252 atoms): 45 s on 16 vCPUs (Intel Xeon).", "r²SCAN runs of the wide cell without a guest, in the DFT code, 2 runs (252 atoms): 156 to 1,404 s each on 16 vCPUs (AMD EPYC).", "r²SCAN relaxation and single point of a guest at one site, in the DFT code, 4 runs (251 atoms): 2,226 to 8,683 s each on 32 vCPUs (AMD EPYC, Intel Xeon).", "PBEsol search for the perfect crystal's volume, in the DFT code (2 atoms): 9 s on 8 vCPUs (AMD EPYC).", "PBEsol single points on r²SCAN's structures, in the DFT code, 2 runs (251 atoms): 2,259 to 2,845 s each on 32 vCPUs (AMD EPYC 9755).", "PBEsol single points on r²SCAN's structures, in the DFT code (251 atoms): 2,952 s on 16 vCPUs (AMD EPYC 9755).", "RPBE search for the perfect crystal's volume, in the DFT code (2 atoms): 13 s on 8 vCPUs (AMD EPYC).", "RPBE single points on r²SCAN's structures, in the DFT code (251 atoms): 1,564 s on 32 vCPUs (AMD EPYC).", "RPBE single points on r²SCAN's structures, in the DFT code, 2 runs (251 atoms): 45 to 74 s each on one H100."]}